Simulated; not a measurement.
{"formula": "SrGaCmO4", "space_group": "I4mm", "property": "magnetic ground state among collinear orders", "method": {"name": "r²SCAN", "program": "dft", "known_error": "On compounds of Ce, Yb and the actinides in our tests, it told rightly whether a magnet has a net moment or is an antiferromagnet in 29 of 41, and gave moments to 30 of 43 that have no magnetic order."}, "notes": ["The moments are spins alone, and a site's is that within a sphere whose radius is about 0.4 of its atom's shortest bond.", "The values with spin–orbit coupling rest on a further run, with no atom moved and the spins started along c. All the others leave it out.", "Nearly all the compounds of Cm from which the hull is built are copies of like elements' compounds, so a missing competing phase is likelier than usual.", "The gap in r²SCAN is typically 20 to 30% too narrow, by our tests.", "With spin–orbit coupling a gap in r²SCAN is usually too narrow, so it needn't be nearer the real one than the gap without."], "caution": "Some of these results are doubtful; see the notes after them.", "structure": {"cell": {"a": 3.818, "c": 12.386}, "sites": [["Sr", "2a", 0, 0, 0], ["Ga", "2a", 0, 0, 0.3615], ["Cm", "2a", 0, 0, 0.716], ["O", "2a", 0, 0, 0.1919], ["O", "2a", 0, 0, 0.5269], ["O", "4b", 0, 0.5, 0.3484]], "relaxed_in": "r²SCAN", "starting_structure": "a guess, made by putting other elements into another crystal's structure, with its cell estimated from like compounds, by learned potentials and a fit to DFT's volumes"}, "values": {"magnetic_order": "antiferromagnetic", "kind_of_order_is_decided_in_this_method": true, "net_moment_μB_per_formula_unit": 0.0, "site_moments_μB": {"Cm": [6.41, -6.41]}, "with_spin_orbit": {"sizes_of_spin_moments_μB": {"Cm": 6.23}}, "without_it_on_the_same_k_points": {"sizes_of_spin_moments_μB": {"Cm": 6.41}}, "list_of_orders": [{"order": "the ground state's order (spins opposed in all of the Cm–Cm pairs at 3.82 Å, none at 5.40 Å and half at 6.76 Å)", "energy_meV_per_magnetic_atom": -7.0}, {"order": "spins opposed in half of the Cm–Cm pairs at 3.82 Å, all at 5.40 Å and half at 6.76 Å", "energy_meV_per_magnetic_atom": -3.2}, {"order": "parallel spins", "energy_meV_per_magnetic_atom": 0}, {"order": "spins opposed in none of the Cm–Cm pairs at 3.82 Å, none at 5.40 Å and all at 6.76 Å", "energy_meV_per_magnetic_atom": 0.0}]}, "ground_state": {"method": "r²SCAN", "program": "dft", "energy_above_hull_meV_per_atom": 27}, "notes_on_the_results": {"notes": ["By their coarse meshes of k-points, the list's energies can be several meV off.", "Spins are opposed in all of the Cm–Cm pairs at 3.82 Å and in none at 5.40 Å. The spins form alternating (110) layers, 2.7 Å apart. The pairs that O bridges at over 140° are Cm–O–Cm at 5.40 Å (167°), all parallel.", "This is the lowest state found from four collinear starts. The list's distances and energies, per Cm, are from rougher runs with fewer k-points, on the structure relaxed from parallel spins. With the full k-points, and relaxed only where that promised a gain, this state lies 7.0 meV per Cm below parallel spins. Relaxing this order promised next to no gain, so its structure is the one to which the parallel start relaxed."]}}